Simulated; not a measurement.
{"title": "Ordered monolayers of R–SH (R = 12,12,12-trifluorododecyl) on bare Cu(100)", "method": "Plane-wave PAW DFT in VASP 6.6.1, at 0 K with no vibrations. rev-vdW-DF2 relaxed the structures, and r²SCAN+rVV10, optB88-vdW and BEEF-vdW are single points on those. The three vdW-DFs use VASP's recommended PAW datasets at 500 eV, and r²SCAN+rVV10 harder ones at 600 eV. The single points have real-space projectors, a dipole correction and on a metal a finer mesh of k-points than the relaxations. Smearing is Gaussian, of 0.15 eV on a metal and otherwise 0.03, and energies are extrapolated to none. At each density, rigid molecules with extended chains were packed from random starts, the learned potential PET-MAD-S with D3 relaxed and varied the best of those, and DFT relaxed the lowest few. The free molecule is the lowest of up to four conformers, with its chain extended.", "known_errors": "This kind of calculation missed our marks against measured monolayers, each of which was compared at its measured density, or else at the one with the lowest energy per molecule. For 33 layers the change of work function was off by 0.5 to 0.6 eV (69 to 87%, by the functional), mostly too negative, which is about as poor as guessing one value. Only 8 of those were measured from a clean face, and there rev-vdW-DF2 was off by 0.4 eV (56%). The tilts of 22 were off by 23° (109%), mostly too large. The thicknesses of 13 were off by 18%, and the densities of 18 by 19%, both mostly too small. The energies are unchecked. A second, harder search of 55 random layers found a packing over 0.1 eV lower for 3 of them, by up to 0.3 eV (16%). It moved their changes of work function, which depend strongly on the packing, by about 0.14 eV (12%) on average, and by up to 1.6 eV. Finer k-points moved 16 layers' energies by at most 0.02 eV (0.3% on average). The layer is a perfect crystal with at most three molecules in its cell, on a flat face. So small a cell can space the heads unevenly, which overstates a layer's crowding. A real layer has disordered chains, domains and pinholes, and may rebuild the face, as thiolates do on Cu, Ag and Au by binding adatoms. The search started from the stated form of the head, with acidic protons free to move, so another form may be lower. No barrier to forming the layer, or to its falling apart, was calculated. The energies leave out the entropy that a gas loses on binding, and any solvent, so they don't by themselves say which density forms. ", "face": {"name": "bare Cu(100)", "made": "The slab was cut from the bulk crystal, with 4 atomic layers. The lowest 2 are held at the bulk's places. It keeps the lattice constants of r²SCAN+rVV10, and was relaxed again in each layer's own cell."}, "molecule": {"formula": "C₁₂H₂₃F₃S", "smiles": "SCCCCCCCCCCCC(F)(F)F", "R": "12,12,12-trifluorododecyl"}, "equation": "R–SH → RS* + ½ H₂", "notation": "* marks what is on the face, and a negative energy is downhill from the clean face and the gas. A tilt is from the face's normal, and the thickness runs from the clean face's highest atom to each molecule's highest, both other than H, and is averaged over the cell's molecules. The change of work function is that of the vacuum level over the face, against that under the slab.", "layers": [{"molecules_per_nm²": 4.51, "area_per_molecule_Å²": 22.2, "molecules_in_the_cell": 2, "k_points": "5×7", "energy_of_the_equation_per_molecule_eV": {"rev-vdW-DF2": -2.4, "r²SCAN+rVV10": -2.7, "optB88-vdW": -2.8, "BEEF-vdW": -1.94}, "energy_per_area_in_rev-vdW-DF2_eV_per_nm²": -10.8, "change_of_work_function_eV": {"rev-vdW-DF2": 0.24, "r²SCAN+rVV10": 0.23, "optB88-vdW": 0.27, "BEEF-vdW": 0.43}, "work_function_of_the_clean_slab_eV": {"rev-vdW-DF2": 4.81, "r²SCAN+rVV10": 4.65, "optB88-vdW": 4.85, "BEEF-vdW": 4.73}, "tilt_of_each_tail_degrees": [34, 36], "thickness_Å": 15.6, "gauche_bonds_within_the_cell's_tails": 0, "each_molecule's_bonds_to_the_face_Å": ["S–Cu 2.27, S–Cu 2.29", "S–Cu 2.30, S–Cu 2.33, S–Cu 2.35, S–Cu 2.35"], "packings_relaxed_with_the_potential": 80, "DFT's_other_packings_above_it_eV_per_molecule": [0.05, 0.06]}, {"molecules_per_nm²": 3.94, "area_per_molecule_Å²": 25.4, "molecules_in_the_cell": 1, "k_points": "8×9", "energy_of_the_equation_per_molecule_eV": {"rev-vdW-DF2": -2.47, "r²SCAN+rVV10": -2.78, "optB88-vdW": -2.85, "BEEF-vdW": -1.92}, "energy_per_area_in_rev-vdW-DF2_eV_per_nm²": -9.7, "change_of_work_function_eV": {"rev-vdW-DF2": -0.37, "r²SCAN+rVV10": -0.4, "optB88-vdW": -0.34, "BEEF-vdW": -0.2}, "work_function_of_the_clean_slab_eV": {"rev-vdW-DF2": 4.82, "r²SCAN+rVV10": 4.66, "optB88-vdW": 4.84, "BEEF-vdW": 4.73}, "tilt_of_each_tail_degrees": [46], "thickness_Å": 13.8, "gauche_bonds_within_the_cell's_tails": 0, "each_molecule's_bonds_to_the_face_Å": ["S–Cu 2.31, S–Cu 2.33, S–Cu 2.38, S–Cu 2.56"], "packings_relaxed_with_the_potential": 64, "DFT's_other_packings_above_it_eV_per_molecule": [0.04, 0.04]}, {"molecules_per_nm²": 3.16, "area_per_molecule_Å²": 31.7, "molecules_in_the_cell": 1, "k_points": "7×7", "energy_of_the_equation_per_molecule_eV": {"rev-vdW-DF2": -2.43, "r²SCAN+rVV10": -2.74, "optB88-vdW": -2.8, "BEEF-vdW": -1.93}, "energy_per_area_in_rev-vdW-DF2_eV_per_nm²": -7.7, "change_of_work_function_eV": {"rev-vdW-DF2": -0.72, "r²SCAN+rVV10": -0.76, "optB88-vdW": -0.71, "BEEF-vdW": -0.58}, "work_function_of_the_clean_slab_eV": {"rev-vdW-DF2": 4.81, "r²SCAN+rVV10": 4.66, "optB88-vdW": 4.85, "BEEF-vdW": 4.73}, "tilt_of_each_tail_degrees": [55], "thickness_Å": 11.9, "gauche_bonds_within_the_cell's_tails": 0, "each_molecule's_bonds_to_the_face_Å": ["S–Cu 2.31, S–Cu 2.34, S–Cu 2.40, S–Cu 2.56"], "packings_relaxed_with_the_potential": 58, "DFT's_other_packings_above_it_eV_per_molecule": [0.0, 0.17]}], "between_the_densities": {"molecules_per_nm²_with_the_lowest_energy_per_molecule": {"rev-vdW-DF2": 3.94, "r²SCAN+rVV10": 3.94, "optB88-vdW": 3.94, "BEEF-vdW": 4.51}, "one_density_is_within_0.05_eV_of_the_lowest_in_every_method": true, "energy_of_each_added_molecule_eV": {"from 3.16 to 3.94 per nm²": {"rev-vdW-DF2": -2.6, "r²SCAN+rVV10": -3.0, "optB88-vdW": -3.1, "BEEF-vdW": -1.9}, "from 3.94 to 4.51 per nm²": {"rev-vdW-DF2": -1.9, "r²SCAN+rVV10": -2.1, "optB88-vdW": -2.4, "BEEF-vdW": -2.1}}, "note": "An added molecule's energy is a small difference between two layers, which magnifies their errors several times."}, "structure_of_one_layer": {"molecules_per_nm²": 4.51, "cell_Å": [[-7.552, 2.518, 0.0], [-2.518, -5.035, 0.0], [0.0, 0.0, 42.0]], "atoms_Å": ["Cu -6.29 -1.26 1.00 held", "Cu -5.04 0.00 2.78 held", "Cu -3.78 1.25 4.68", "Cu -4.99 -2.54 6.46", "Cu -6.29 1.26 1.00 held", "Cu -7.55 -2.52 2.78 held", "Cu -6.30 -1.26 4.59", "Cu -5.02 0.03 6.47", "Cu -3.78 -1.26 1.00 held", "Cu -2.52 0.00 2.78 held", "Cu -3.80 -3.78 4.63", "Cu -2.52 -2.52 6.36", "Cu -3.78 1.26 1.00 held", "Cu -5.04 -2.52 2.78 held", "Cu -3.78 -1.24 4.63", "Cu -2.55 -0.00 6.53", "Cu -1.26 -1.26 1.00 held", "Cu 0.00 0.00 2.78 held", "Cu -8.81 -1.28 4.65", "Cu -7.58 0.03 6.47", "Cu -3.78 -3.78 1.00 held", "Cu -2.52 -2.52 2.78 held", "Cu -1.24 -1.27 4.62", "Cu 0.01 0.02 6.51", "Cu -8.81 -1.26 1.00 held", "Cu -7.55 0.00 2.78 held", "Cu -6.29 1.27 4.66", "Cu -7.58 -2.53 6.50", "S -3.78 -5.52 8.34", "C -3.55 -4.05 9.45", "C -2.52 -4.35 10.52", "C -2.26 -3.17 11.46", "C -1.32 -3.54 12.61", "C -0.99 -2.38 13.54", "C -0.07 -2.79 14.70", "C 0.29 -1.64 15.63", "C 1.20 -2.06 16.78", "C 1.53 -0.92 17.74", "C 2.40 -1.35 18.93", "C 2.56 -0.23 19.95", "C 3.35 -0.63 21.16", "F 3.43 0.37 22.08", "F 2.82 -1.73 21.79", "F 4.65 -0.97 20.84", "H -4.54 -3.82 9.90", "H -3.25 -3.19 8.83", "H -1.57 -4.65 10.03", "H -2.85 -5.23 11.11", "H -1.83 -2.33 10.88", "H -3.22 -2.81 11.87", "H -1.79 -4.36 13.20", "H -0.38 -3.96 12.20", "H -1.93 -1.95 13.95", "H -0.51 -1.57 12.96", "H -0.56 -3.60 15.28", "H 0.86 -3.23 14.29", "H 0.78 -0.83 15.05", "H -0.64 -1.20 16.05", "H 0.71 -2.88 17.35", "H 2.14 -2.49 16.37", "H 0.59 -0.49 18.13", "H 2.04 -0.11 17.19", "H 1.93 -2.22 19.42", "H 3.39 -1.68 18.56", "H 3.08 0.64 19.50", "H 1.58 0.11 20.30", "S -6.27 -1.22 7.93", "C -6.27 -0.83 9.75", "C -4.96 -0.20 10.21", "C -4.98 0.05 11.72", "C -3.68 0.65 12.27", "C -3.71 0.85 13.79", "C -2.43 1.45 14.36", "C -2.48 1.65 15.88", "C -1.20 2.24 16.47", "C -1.28 2.45 17.98", "C 0.01 2.99 18.59", "C -0.11 3.21 20.10", "C 1.17 3.69 20.73", "F 1.03 3.97 22.05", "F 2.19 2.77 20.62", "F 1.66 4.84 20.14", "H -6.47 -1.78 10.27", "H -7.13 -0.15 9.90", "H -4.80 0.76 9.66", "H -4.11 -0.85 9.94", "H -5.82 0.72 11.98", "H -5.18 -0.91 12.24", "H -2.83 -0.02 12.01", "H -3.48 1.62 11.78", "H -3.91 -0.12 14.28", "H -4.57 1.50 14.05", "H -1.57 0.80 14.10", "H -2.23 2.43 13.87", "H -3.33 2.30 16.13", "H -2.68 0.67 16.36", "H -0.34 1.57 16.24", "H -0.97 3.21 15.97", "H -1.55 1.50 18.47", "H -2.11 3.15 18.20", "H 0.84 2.28 18.38", "H 0.29 3.94 18.10", "H -0.88 3.96 20.33", "H -0.39 2.28 20.62"]}, "run_times": ["rev-vdW-DF2 relaxation of a molecule in VASP, with the learned potential PET-MAD-S choosing the steps, 2 runs (39 atoms): 361 to 436 s each on 32 vCPUs (AMD EPYC).", "single points of a molecule in VASP, in rev-vdW-DF2, optB88-vdW, BEEF-vdW (39 atoms): 687 s on 32 vCPUs (AMD EPYC).", "single points of a molecule in VASP, in r²SCAN+rVV10 (39 atoms): 349 s on 32 vCPUs (AMD EPYC).", "rev-vdW-DF2 relaxation of a molecule in VASP, with the learned potential PET-MAD-S choosing the steps (2 atoms): 160 s on 8 vCPUs (AMD EPYC).", "single points of a molecule in VASP, in rev-vdW-DF2, optB88-vdW, BEEF-vdW (2 atoms): 206 s on 8 vCPUs (AMD EPYC).", "single points of a molecule in VASP, in r²SCAN+rVV10 (2 atoms): 183 s on 8 vCPUs (AMD EPYC).", "search over packings with the learned potential PET-MAD-S and D3 (104 atoms): 491 s on 32 vCPUs (AMD EPYC).", "rev-vdW-DF2 relaxation in VASP, with the learned potential PET-MAD-S choosing the steps, 9 runs (54 to 104 atoms): 1,268 to 3,171 s each on 32 vCPUs (AMD EPYC, Intel Xeon).", "rev-vdW-DF2 relaxation in VASP, with the learned potential PET-MAD-S choosing the steps, 7 runs (16 to 28 atoms): 561 to 1,496 s each on 16 vCPUs (AMD EPYC).", "single points in VASP, in rev-vdW-DF2, optB88-vdW, BEEF-vdW, 4 runs (54 to 104 atoms): 1,253 to 2,292 s each on 32 vCPUs (AMD EPYC, Intel Xeon).", "single points in VASP, in r²SCAN+rVV10, 6 runs (16 to 104 atoms): 1,083 to 4,010 s each on 32 vCPUs (AMD EPYC).", "single points in VASP, in rev-vdW-DF2, with spin, 3 runs (54 to 104 atoms): 627 to 1,972 s each on 32 vCPUs (AMD EPYC).", "single points in VASP, in rev-vdW-DF2, optB88-vdW, BEEF-vdW, 4 runs (16 to 28 atoms): 1,413 to 3,176 s each on 16 vCPUs (AMD EPYC, Intel Xeon).", "search over packings with the learned potential PET-MAD-S and D3, 2 runs (54 to 58 atoms): 225 to 277 s each on 16 vCPUs (Intel Xeon)."]}